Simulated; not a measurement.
{"formula": "La4SnAs2", "space_group": "I-42d", "property": "plasma frequency and Fermi velocity", "method": {"name": "r²SCAN+rVV10", "program": "The DFT code and BoltzTraP2 26.3.1", "known_error": "In our tests on 28 metals, its plasma frequencies missed the measured ones by 13% in the median and were mostly too high, most of all in the magnets Fe and FeSn, at 1.7 and 2.6 times the measured."}, "notes": ["BoltzTraP2 interpolated the bands from 138 irreducible k-points. The sums over the Fermi surface are at 300 K, without spin–orbit coupling. The plasma frequency is Drude's, unscreened. All electrons are taken to have one mean free path λ, which isn't calculated. Correlations that make electrons heavier are left out.", "These are the figures of the magnetic order that is given, and can change much with that order."], "caution": "The crystal's structure or ground state is in some doubt; see the notes after the results.", "values": {"plasma_frequency_eV": 1.83, "rms_fermi_velocity_1e5_m_per_s": 2.05, "resistivity_times_mean_free_path_1e-16_ohm_m2": 32.5, "lowest_plasma_frequency_eV": 1.69, "highest_plasma_frequency_eV": 2.07, "resistivity_times_mean_free_path_along_best_axis_1e-16_ohm_m2": 26.6, "resistivity_times_mean_free_path_along_worst_axis_1e-16_ohm_m2": 36.5, "spin_polarisation_of_current_percent": 0}, "structure": {"cell": {"a": 9.456, "c": 9.307}, "sites": [["La", "16e", 0.0629, 0.1727, 0.3148], ["Sn", "4a", 0, 0, 0], ["As", "8d", 0.3665, 0.25, 0.125]], "relaxed_in": "r²SCAN+rVV10", "starting_structure": "a guess, made by putting other elements into another crystal's structure, and relaxing or resizing it with learned potentials"}, "ground_state": {"method": "r²SCAN+rVV10", "program": "dft", "energy_above_hull_meV_per_atom": 50, "magnetic_order": "ferromagnetic", "kind_of_order_is_decided_in_this_method": false}, "notes_on_the_results": {"notes": ["The plasma frequency is 1.69 eV in the ab plane and 2.07 along c, with a root mean square of 1.83.", "The resistivity times λ is 36.5 × 10⁻¹⁶ Ω m² in the ab plane and 26.6 along c, with a harmonic mean of 32.5.", "The mean plasma frequency is 1.29 eV for the majority spin and 1.29 eV for the minority spin, which add in squares. In these sums the two spins have 0.48 and 0.42 states per eV and atom, with root-mean-square velocities of 1.99 and 2.11 × 10⁵ m/s. With one relaxation time, the current's spin polarisation is 0%.", "The remaining notes are on the crystal's structure and ground state.", "The magnetic order is undecided, since a rougher run with opposed spins, which are slight within the atomic spheres, ended near or below parallel spins and wasn't followed up. DFT often gives a metal weak moments that the real one lacks, so this one's may not be real."]}, "run_times": {"this_property": ["r²SCAN+rVV10 single point with band energies, 5 runs (14 atoms, 6×6×6 k-mesh, spin-polarised): from 66 s (bands at 27 k-points) to 3.0 min (bands at 320 k-points) on 16 vCPUs (AMD EPYC), summing to 10 min.", "BoltzTraP2, band interpolation and Boltzmann transport, 3 runs (14 atoms, 13 bands): from 3 s (27 irreducible k-points) to 4 s (138 irreducible k-points) on 4 vCPUs (Intel Xeon), summing to 11 s.", "Together these used 2.8 vCPU-hours."]}}